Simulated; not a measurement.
{"series": "Adsorption of ammonia and the primary amines, RNH2, on TiN(111), with a full layer of O in the places of the next N, and H on one O in three, beyond DFT", "what_changes": "the group R", "about": "These values are gathered from the members' own records, and the series may have further members that aren't given here. A pair of members is compared in the methods that have both. The methods disagree on it if two put it in opposite orders, each by more than any stated margin, and it's otherwise too close to tell if one is within that margin. Signs are counted likewise. A percentage is null where the mean size is within the margin. Agreement between methods doesn't show that they're right.", "quantities": [{"quantity": "adsorption energy, in eV", "methods_and_checks": ["Plane-wave PAW DFT, with one adsorbate in a periodic slab's cell. A learned potential proposed the poses, r²SCAN+rVV10 relaxed the best, and the other functionals took its lowest structure, which they relaxed again on metals and left as it was elsewhere, so another form may be lower in them. Each value is for the lowest structure found in which the adsorbate stays whole, counted from the clean slab and the free adsorbate, and is negative for binding. A member that reacted in every start, or in effect in its lowest structure, is missing. Reactions weren't searched for and no barrier was calculated, so a member with no remark on a lower product may be only metastable too. Members can also differ in their cell, as each one's coverage shows, and unlike surfaces in their slab's thickness and in how fully they're ended. The methods beyond DFT are single points on r²SCAN+rVV10's structures. The RPA takes the whole slab and PBEsol's orbitals, and rSE adds renormalised single excitations. A CCSD(T)-corrected value is RPA+rSE's on the slab, or failing that r²SCAN+rVV10's, plus CCSD(T)'s difference from it on a capped cluster."], "members": [{"member": "NH3", "note": "1.1 per nm²; hydrogen-bonded; in r²SCAN+rVV10 its class is unchecked against measurements; in RPA its class is unchecked against measurements", "RPA": -0.58, "r²SCAN+rVV10": -0.71, "rev-vdW-DF2": -0.69, "vdW-DF2": -0.58}, {"member": "aniline", "note": "1.1 per nm²; hydrogen-bonded; in r²SCAN+rVV10 its class is unchecked against measurements; in RPA its class is unchecked against measurements", "RPA": -0.79, "r²SCAN+rVV10": -0.91, "rev-vdW-DF2": -0.86, "vdW-DF2": -0.8}], "agreement": {"margin": 0.05, "all methods": {"on_each_member's_sign": {"agree": 2, "disagree": 0}, "on_each_pair's_order": {"agree": 1, "disagree": 0}}, "r²SCAN+rVV10 against RPA": {"on_each_member's_sign": {"agree": 2, "disagree": 0}, "on_each_pair's_order": {"agree": 1, "disagree": 0}, "mean_difference": -0.125, "mean_absolute_difference_as_percent_of_the_mean_size": 18.2, "mean_absolute_difference_in_changes_between_members_as_percent_of_their_mean_size": 4.8}, "rev-vdW-DF2 against RPA": {"on_each_member's_sign": {"agree": 2, "disagree": 0}, "on_each_pair's_order": {"agree": 1, "disagree": 0}, "mean_difference": -0.09, "mean_absolute_difference_as_percent_of_the_mean_size": 13.1, "mean_absolute_difference_in_changes_between_members_as_percent_of_their_mean_size": 19.0}, "vdW-DF2 against RPA": {"on_each_member's_sign": {"agree": 2, "disagree": 0}, "on_each_pair's_order": {"agree": 1, "disagree": 0}, "mean_difference": -0.005, "mean_absolute_difference_as_percent_of_the_mean_size": 0.7, "mean_absolute_difference_in_changes_between_members_as_percent_of_their_mean_size": 4.8}}}]}